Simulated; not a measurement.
{"formula": "BaNiSi", "space_group": "Pnma", "property": "plasma frequency and Fermi velocity", "method": {"name": "r²SCAN", "program": "The DFT code and BoltzTraP2 26.3.1", "known_error": "In our tests on 28 metals, its plasma frequencies missed the measured ones by 13% in the median and were mostly too high, most of all in the magnets Fe and FeSn, at 1.7 and 2.6 times the measured."}, "notes": ["BoltzTraP2 interpolated the bands from 336 irreducible k-points. The sums over the Fermi surface are at 300 K, without spin–orbit coupling. The plasma frequency is Drude's, unscreened. All electrons are taken to have one mean free path λ, which isn't calculated. Correlations that make electrons heavier are left out."], "values": {"plasma_frequency_eV": 1.84, "rms_fermi_velocity_1e5_m_per_s": 2.17, "resistivity_times_mean_free_path_1e-16_ohm_m2": 35.8, "lowest_plasma_frequency_eV": 1.4, "highest_plasma_frequency_eV": 2.31, "resistivity_times_mean_free_path_along_best_axis_1e-16_ohm_m2": 26.5, "resistivity_times_mean_free_path_along_worst_axis_1e-16_ohm_m2": 57.7}, "structure": {"cell": {"a": 6.02, "b": 4.107, "c": 11.966}, "sites": [["Ba", "4c", 0.1149, 0.25, 0.1503], ["Ni", "4c", 0.095, 0.25, 0.4579], ["Si", "4c", 0.3786, 0.25, 0.887]], "relaxed_in": "r²SCAN", "starting_structure": "a guess, made by putting other elements into another crystal's structure, and relaxing or resizing it with learned potentials"}, "ground_state": {"method": "r²SCAN", "program": "dft", "energy_above_hull_meV_per_atom": 13, "magnetic_order": "none"}, "notes_on_the_results": {"notes": ["The plasma frequency is 2.31 eV along b, 1.69 along c and 1.40 along a, with a root mean square of 1.84. On their own k-mesh, these sums have 0.68 states per eV and atom at the Fermi level.", "The resistivity times λ is 26.5 × 10⁻¹⁶ Ω m² along b, 34.7 along c and 57.7 along a, with a harmonic mean of 35.8.", "The remaining notes are on the crystal's structure and ground state.", "The crystal lies 13 meV per atom above another structure of this formula, one from our own calculations in space group C2/m."]}, "run_times": {"this_property": ["r²SCAN single point with band energies, 5 runs (12 atoms, 160 k-points): from 10 s (bands at 56 k-points) to 22 s (bands at 320 k-points) on 16 vCPUs (AMD EPYC), summing to 85 s.", "BoltzTraP2, band interpolation and Boltzmann transport, 3 runs (12 atoms): from 2 s (7 bands, 56 irreducible k-points) to 3 s (8 bands, 336 irreducible k-points) on 4 vCPUs (AMD EPYC), summing to 7 s.", "Together these used 23 vCPU-minutes."]}}